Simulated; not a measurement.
{"material": "amorphous Si₆₈Mg₃₂ oxide", "family": "silicate, aluminate and oxynitride glasses", "design": {"Al": 0, "Mg": 32, "Sr": 0, "La": 0, "Y": 0, "Sc": 0, "Ta": 0, "Ti": 0, "nitrogen": 0}, "nominal_atomic_percent": {"Si": 25.37, "Mg": 11.94, "O": 62.69}, "method": "One small cell of this glass, which a learned potential quenched from the melt. r²SCAN in the DFT code relaxed the atoms without spin, in a cell whose volume the potential had set, and HSE06 was run on the result. A gap lies between a cell's highest filled and lowest empty levels at Γ, so tail and defect states count. The formation energy is from the elements' crystals and O₂ and N₂ molecules, with no correction. The quench is many orders of magnitude faster than any real melt's, and the glass has no hydrogen or pores, so a deposited film may be denser or lighter. This composition may crystallise or unmix when it is really melted.", "check_against_measurements": "None of these values has been checked against measurements.", "atoms_in_the_cell": {"Mg": 9, "O": 49, "Si": 20}, "shows_crystalline_order": false, "formation_energy_ev_per_atom": -2.908, "r2scan_gap_ev": 4.729, "hse06_gap_ev": 5.82, "relaxation": {"converged": true, "steps": 6, "energy_change_ev": -0.081, "largest_force_left_ev_per_angstrom": 0.025}, "structure_from_the_learned_potential": {"cubic_cell_side_angstrom": 10.261, "positions_angstrom": {"Mg": [[5.607, 10.008, 3.859], [8.729, 3.892, 0.64], [7.877, 1.344, 9.686], [7.131, 7.544, 4.009], [7.704, 9.749, 1.44], [8.159, 5.16, 3.147], [2.433, 0.298, 9.016], [3.006, 2.488, 1.145], [5.384, 2.932, 10.024]], "O": [[6.502, 5.642, 4.233], [6.25, 3.621, 6.017], [1.912, 0.05, 6.887], [7.267, 2.598, 0.903], [5.473, 9.934, 6.87], [2.005, 4.656, 1.467], [7.09, 9.23, 4.99], [2.594, 1.921, 3.218], [6.59, 2.53, 8.478], [2.764, 2.408, 5.791], [0.941, 8.157, 5.368], [4.092, 1.245, 9.847], [0.361, 7.312, 8.555], [6.441, 10.174, 10.147], [5.696, 7.25, 0.675], [5.874, 7.494, 7.734], [4.205, 9.306, 1.193], [9.777, 4.446, 2.243], [0.67, 1.179, 4.87], [4.906, 2.446, 1.782], [6.828, 0.707, 2.656], [4.1, 9.193, 8.9], [4.344, 3.893, 4.256], [7.859, 7.537, 9.662], [0.044, 4.775, 8.453], [5.295, 8.17, 3.24], [8.991, 6.757, 4.257], [0.811, 0.002, 2.438], [8.641, 3.427, 6.987], [9.251, 0.185, 0.508], [2.498, 6.561, 9.803], [7.626, 5.442, 1.135], [6.887, 3.318, 3.422], [8.39, 6.5, 7.413], [1.133, 6.126, 3.574], [7.905, 9.145, 7.549], [1.538, 1.265, 0.265], [4.854, 1.322, 4.536], [7.516, 1.232, 6.384], [2.613, 9.785, 4.386], [9.295, 2.685, 9.46], [0.368, 5.878, 6.169], [0.392, 6.687, 1.028], [7.795, 7.921, 2.043], [1.244, 9.024, 0.004], [3.461, 8.24, 6.516], [0.728, 2.313, 7.431], [3.602, 6.613, 1.818], [4.035, 4.339, 0.042]], "Si": [[1.477, 1.558, 6.242], [7.167, 2.715, 6.988], [6.412, 2.215, 2.259], [0.739, 5.483, 2.127], [4.843, 10.083, 10.145], [9.974, 6.137, 7.623], [7.291, 6.972, 0.826], [9.821, 3.266, 8.077], [1.109, 7.393, 9.997], [1.636, 0.629, 3.653], [4.727, 8.641, 7.481], [7.05, 9.963, 6.399], [5.943, 4.171, 4.52], [7.487, 7.661, 8.098], [0.559, 0.103, 0.81], [4.678, 7.832, 1.81], [2.223, 9.031, 5.792], [3.175, 5.536, 0.645], [3.719, 2.389, 4.438], [0.236, 6.761, 4.797]]}}, "structure_relaxed_by_dft": {"cubic_cell_side_angstrom": 10.261, "positions_angstrom": {"Mg": [[5.643, 10.015, 3.859], [8.742, 3.872, 0.643], [7.858, 1.33, 9.667], [7.129, 7.538, 4.01], [7.726, 9.723, 1.453], [8.156, 5.155, 3.134], [2.452, 0.284, 9.024], [3.041, 2.455, 1.146], [5.416, 2.961, 10.024]], "O": [[6.502, 5.631, 4.198], [6.22, 3.612, 5.986], [1.886, 0.072, 6.901], [7.266, 2.591, 0.879], [5.475, 9.937, 6.875], [2.0, 4.669, 1.471], [7.104, 9.223, 4.999], [2.594, 1.909, 3.207], [6.582, 2.521, 8.458], [2.769, 2.393, 5.774], [0.935, 8.17, 5.381], [4.086, 1.241, 9.834], [0.357, 7.314, 8.576], [6.446, 10.174, 10.148], [5.69, 7.219, 0.705], [5.874, 7.514, 7.758], [4.22, 9.312, 1.195], [9.788, 4.446, 2.259], [0.651, 1.18, 4.858], [4.916, 2.393, 1.769], [6.855, 0.692, 2.646], [4.089, 9.188, 8.908], [4.338, 3.875, 4.207], [7.849, 7.546, 9.682], [10.246, 4.786, 8.463], [5.288, 8.188, 3.254], [8.995, 6.739, 4.268], [0.824, 10.254, 2.429], [8.612, 3.438, 6.969], [9.26, 0.167, 0.502], [2.5, 6.548, 9.814], [7.644, 5.428, 1.116], [6.883, 3.311, 3.393], [8.397, 6.546, 7.403], [1.145, 6.132, 3.594], [7.897, 9.17, 7.569], [1.532, 1.27, 0.248], [4.863, 1.31, 4.542], [7.511, 1.239, 6.363], [2.608, 9.812, 4.409], [9.301, 2.658, 9.436], [0.372, 5.886, 6.186], [0.391, 6.698, 1.05], [7.79, 7.898, 2.054], [1.268, 9.023, 0.004], [3.452, 8.27, 6.529], [0.709, 2.349, 7.398], [3.58, 6.634, 1.84], [4.057, 4.351, 0.076]], "Si": [[1.46, 1.576, 6.22], [7.139, 2.717, 6.962], [6.432, 2.192, 2.24], [0.742, 5.49, 2.147], [4.849, 10.093, 10.153], [9.969, 6.153, 7.63], [7.288, 6.958, 0.841], [9.788, 3.276, 8.06], [1.117, 7.382, 10.016], [1.629, 0.635, 3.65], [4.728, 8.654, 7.497], [7.051, 9.966, 6.399], [5.933, 4.164, 4.48], [7.486, 7.686, 8.121], [0.569, 0.1, 0.801], [4.677, 7.834, 1.825], [2.217, 9.048, 5.803], [3.187, 5.539, 0.672], [3.734, 2.375, 4.428], [0.237, 6.759, 4.805]]}}, "run_times": ["a learned potential's quench at 7 K/ps in LAMMPS, 4 melts to a run, 4 runs (402 atoms): 4,264 to 4,468 s each on 4 vCPUs (AMD EPYC).", "a learned potential's quench of 6 small cells in LAMMPS (80 atoms): 235 s on 4 vCPUs (AMD EPYC).", "r²SCAN relaxation, 6 runs (78 to 80 atoms): 29 to 57 s each on 16 vCPUs (AMD EPYC, Intel Xeon).", "r²SCAN single point, 6 runs (78 to 80 atoms): 5 to 10 s each on 16 vCPUs (AMD EPYC).", "HSE06 single point, 6 runs (78 to 80 atoms): 14 to 22 s each on 16 vCPUs (AMD EPYC)."]}